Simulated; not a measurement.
{"material": "P-3m1 NiTe₂(0001) on F-43m CdS(110)", "family": "metals on semiconductors and insulators", "design": {"substrate": "CdS F-43m", "film": "NiTe2", "fit": 1}, "method": "One abrupt interface between two stoichiometric slabs in vacuum, at 0 K, with the film strained to the substrate. Indices are on the axes of each space group's standard setting. Each crystal was relaxed beforehand in r²SCAN+rVV10 in VASP. The learned potential PET-MAD ranked its faces and endings, and with D3 chose the arrangement, and but for magnetic metals and some other magnets set the film's thinning and inner displacements and each slab's far face, which DFT holds as they are. r²SCAN+rVV10 in our DFT code (PAW, 480 eV, dipole correction) relaxed up to 6 Å on each side of the interface, and the same atoms of each slab alone, for up to three pairs of endings. The values are those of the pair with the highest work of separation less the cost of its two cuts, which is the potential's less what the bare slabs gain in DFT. Band edges are those of the unstrained bulk crystals in HSE06, plus any spin–orbit shift from r²SCAN in VASP, lined up by the atoms' potentials in each slab's middle, and followed to the interface along any field there.", "check_against_measurements": {"summary": "The barriers were compared with published measurements on 249 pairs, whatever face was measured and with a pair's two barriers related by its measured gap, and were 0.45 eV off for electrons and 0.53 for holes (root mean square), with the largest misses on wide gaps. Their differences between two substrates under one metal beat predicting none, though for electrons only narrowly without the gaps of over 5 eV, but those between two metals on one substrate didn't: they were 0.44 eV off against 0.38, though 70% of those measured at 0.2 eV or more had the right sign. The works were compared with those of 62 pairs, mostly from liquid drops on ceramics or glass and then raised by 28% (the median by which the solid metals' calculated surface energies exceed their liquids' measured surface tensions), and were 0.76 J/m² too high on average, most of all on nitrides, SiC and diamond, and their differences were worse than predicting none (1.04 against 0.54 J/m²). The dipole is unchecked. Where two metals' barriers were calculated to differ by 0.65 eV or more, the measured difference was typically a third of that, so a ranking of metals is the calculation's, and may not hold in real contacts. The 25 electron barriers that were calculated at 0.6 eV or less, with 1.5 eV or more for holes, were 0.5 eV too low on average. About a fifth of the library was added after this comparison: most of its magnets, ordered alloys and semimetals, every crystal of over 24 atoms, and those with Pr, Nd or a noble gas. Eleven electron barriers with those metals, seven of them Cr's, were then 0.77 eV off, or 0.43 without Cr on BN, which was 2.2 eV too low. Three more were stopped unfinished.", "properties": {"electron barrier": {"bar": "missed, with an error in a change of substrate of 0.63 eV, against a bar of 0.40 and 1.31 for predicting no change", "least_change_taken_as_resolved": "0.65 eV"}, "hole barrier": {"bar": "missed, with an error in a change of substrate of 0.80 eV, against a bar of 0.40 and 1.71 for predicting no change", "least_change_taken_as_resolved": "0.8 eV"}}, "failed": {"a barrier's change between two metals on one substrate": "an error of 0.44 eV, against a bar of 0.40 and 0.38 for predicting no change", "work of separation": "an error in a change of 1.04 J/m², against a bar of 0.45 and 0.54 for predicting no change"}}, "known_limit": "Against measurements of liquid metals on crystals with a gap, this method's works of separation did worse than predicting no change. They are those of ideal, clean faces, and can be many times the measured ones, above all on diamond, SiC and nitrides. Our DFT code often warns that a k-mesh, which is shifted off Γ, lacks the crystal's symmetry. For 107 bulk crystals with that warning, the HSE06 gaps were within 0.1 eV of VASP's. Its effect on the slabs is untested.", "warnings": ["Nothing tests how far the two crystals would react in time, or whether this interface could be grown. Other faces, endings or oxygen contents can give very different values."], "substrate": {"formula": "CdS", "space_group": "F-43m", "lattice_lengths_A": [5.862, 5.862, 5.862], "face": "(110)", "cells_in_the_ending": 1, "outer_planes_before_relaxing": "CdS, CdS at 2.1 Å", "on_the_relaxed_bare_face": "each element's outermost atom lies at a depth of 0.0 Å for S and 0.7 Å for Cd", "hse06_gap_eV": 2.11, "r2scan_rvv10_gap_without_spin_orbit_coupling_eV": 1.5, "spin_orbit_coupling_included": true, "bare_ionisation_energy_eV": 6.69, "bare_electron_affinity_eV": 4.58}, "film": {"formula": "NiTe2", "space_group": "P-3m1", "lattice_lengths_A": [3.849, 3.849, 5.288], "face": "(0001)", "cells_in_the_ending": 1, "outer_planes_before_relaxing": "Te, Ni at 1.3 Å, Te at 2.6 Å", "on_the_relaxed_bare_face": "each element's outermost atom lies at a depth of 0.0 Å for Te and 1.3 Å for Ni", "note": "The lattice lengths are the unstrained crystal's, and the bare levels the strained film's.", "bare_work_function_eV": 4.67}, "fit": "11 cells of NiTe₂(0001) on 6 of CdS(110), with [5-4-10] along [1-1-1], in 145.8 Å² and 231 atoms; the film is strained by +5.0% and −1.6% in the plane and −1.9% along its normal", "values": {"electron_barrier_eV": 0.58, "hole_barrier_eV": 1.53, "work_of_separation_J_per_m2": 0.32, "shortest_distance_across_A": 2.97, "interface_dipole_eV": -0.5}, "standard_errors": {}, "definitions": {"electron_barrier_eV": "The substrate's conduction edge less the Fermi level.", "hole_barrier_eV": "The Fermi level less the substrate's valence edge.", "work_of_separation_J_per_m2": "The energy to part the interface into two relaxed slabs, with the film still strained.", "shortest_distance_across_A": "The shortest distance between an atom of the substrate and one of the film.", "interface_dipole_eV": "How far joining raises the film's levels against the substrate's, from where a common vacuum level puts them."}, "search": ["the learned potential PET-MAD, with D3's dispersion, relaxed 32 placings, and has a work of separation of 0.33 J/m² for this one", "CdS ends, before relaxing and in one cell of its face, in CdS, CdS at 2.1 Å", "NiTe₂ ends, before relaxing and in one cell of its face, in Te, Ni at 1.3 Å, Te at 2.6 Å"], "other_endings": [], "bonding": "shortest distance across 2.97 Å (Te–S, the film's atom first); contacts within 1.17 times their covalent radii and 0.7 Å of both atoms' shortest: Te–Cd 2.7 per nm² at 3.01–3.13 Å", "structure": {"cell_A": [[8.29, 5.862, 0.0], [-8.29, 11.724, 0.0], [0.0, 0.0, 50.4]], "symbols": "Cd S Cd S Cd S Cd S Cd S Cd S Cd S Cd S Cd S Cd S Cd S Cd S Cd S Cd S Cd S Cd S Cd S Cd S Cd S Cd S Cd S Cd S Cd S Cd S Cd S Cd S Cd S Cd S Cd S Cd S Cd S Cd S Cd S Cd S Cd S Cd S Cd S Cd S Cd S Cd S Cd S Cd S Cd S Cd S Cd S Cd S Cd S Cd S Cd S Cd S Cd S Cd S Cd S Cd S Cd S Cd S Cd S Cd S Cd S Cd S Cd S Cd S Cd S Cd S Cd S Cd S Te Ni Te Te Ni Te Te Ni Te Te Ni Te Te Ni Te Te Ni Te Te Ni Te Te Ni Te Te Ni Te Te Ni Te Te Ni Te Te Ni Te Te Ni Te Te Ni Te Te Ni Te Te Ni Te Te Ni Te Te Ni Te Te Ni Te Te Ni Te Te Ni Te Te Ni Te Te Ni Te Te Ni Te Te Ni Te Te Ni Te Te Ni Te Te Ni Te Te Ni Te Te Ni Te Te Ni Te Te Ni Te Te Ni Te", "substrate_atoms": 132, "positions_from_the_learned_potential_A": [[-4.14, 6.3, 7.54], [-2.06, 7.45, 6.89], [-2.07, 8.83, 8.99], [-4.14, 10.28, 9.16], [-4.14, 5.91, 11.22], [-2.07, 7.37, 11.13], [-2.07, 8.79, 13.23], [-4.15, 10.26, 13.23], [-4.15, 5.86, 15.3], [-2.07, 7.33, 15.3], [-2.07, 8.79, 17.38], [-4.15, 10.26, 17.38], [-4.15, 5.86, 19.45], [-2.07, 7.33, 19.45], [-2.07, 8.79, 21.52], [-4.15, 10.26, 21.52], [-4.14, 5.9, 23.54], [-2.04, 7.33, 23.6], [-1.99, 8.83, 25.66], [-4.08, 10.27, 25.64], [-4.11, 6.27, 27.25], [-2.02, 7.48, 27.76], [-4.14, 12.17, 7.54], [-2.06, 13.31, 6.89], [-2.07, 14.69, 8.99], [4.15, 4.42, 9.16], [-4.14, 11.77, 11.22], [-2.07, 13.23, 11.13], [-2.07, 14.66, 13.23], [4.15, 4.4, 13.23], [-4.15, 11.72, 15.3], [-2.07, 13.19, 15.3], [-2.07, 14.66, 17.38], [4.15, 4.4, 17.38], [-4.15, 11.72, 19.45], [-2.07, 13.19, 19.45], [-2.07, 14.66, 21.52], [4.15, 4.4, 21.52], [-4.15, 11.74, 23.57], [-2.08, 13.2, 23.59], [-2.13, 14.63, 25.69], [4.11, 4.39, 25.7], [-4.03, 11.71, 27.69], [-2.04, 13.24, 27.77], [0.01, 0.44, 7.54], [2.08, 1.59, 6.89], [2.08, 2.96, 8.99], [0.01, 4.42, 9.16], [0.0, 0.05, 11.22], [2.08, 1.51, 11.13], [2.07, 2.93, 13.23], [0.0, 4.4, 13.23], [0.0, 0.0, 15.3], [2.07, 1.47, 15.3], [2.07, 2.93, 17.38], [0.0, 4.4, 17.38], [0.0, 0.0, 19.45], [2.07, 1.47, 19.45], [2.07, 2.93, 21.52], [0.0, 4.4, 21.52], [-0.02, 0.03, 23.54], [2.06, 1.47, 23.6], [2.08, 2.87, 25.73], [-0.01, 4.33, 25.69], [-0.14, 0.3, 27.29], [-6.21, 13.04, 27.73], [0.01, 6.3, 7.54], [2.08, 7.45, 6.89], [2.08, 8.83, 8.99], [0.01, 10.28, 9.16], [0.0, 5.91, 11.22], [2.08, 7.37, 11.13], [2.07, 8.79, 13.23], [0.0, 10.26, 13.23], [0.0, 5.86, 15.3], [2.07, 7.33, 15.3], [2.07, 8.79, 17.38], [0.0, 10.26, 17.38], [0.0, 5.86, 19.45], [2.07, 7.33, 19.45], [2.07, 8.79, 21.52], [0.0, 10.26, 21.52], [0.01, 5.83, 23.61], [2.06, 7.33, 23.6], [2.01, 8.78, 25.68], [0.03, 10.36, 25.67], [-0.08, 5.91, 27.63], [1.92, 7.42, 27.76], [0.01, 12.17, 7.54], [2.08, 13.31, 6.89], [-6.21, 8.83, 8.99], [0.01, 16.14, 9.16], [0.0, 11.77, 11.22], [2.08, 13.23, 11.13], [-6.22, 8.79, 13.23], [-0.0, 16.12, 13.23], [0.0, 11.72, 15.3], [2.07, 13.19, 15.3], [-6.22, 8.79, 17.38], [-0.0, 16.12, 17.38], [0.0, 11.72, 19.45], [2.07, 13.19, 19.45], [-6.22, 8.79, 21.52], [-0.0, 16.12, 21.52], [0.01, 11.77, 23.55], [2.09, 13.23, 23.61], [-6.19, 8.88, 25.66], [-0.05, 16.09, 25.59], [0.13, 12.05, 27.51], [2.17, 13.45, 27.8], [4.15, 6.3, 7.54], [6.23, 7.45, 6.89], [-2.07, 2.96, 8.99], [4.15, 10.28, 9.16], [4.15, 5.91, 11.22], [6.22, 7.37, 11.13], [-2.07, 2.93, 13.23], [4.15, 10.26, 13.23], [4.15, 5.86, 15.3], [6.22, 7.33, 15.3], [-2.07, 2.93, 17.38], [4.15, 10.26, 17.38], [4.15, 5.86, 19.45], [6.22, 7.33, 19.45], [-2.07, 2.93, 21.52], [4.15, 10.26, 21.52], [4.12, 5.84, 23.59], [6.18, 7.32, 23.59], [6.15, 8.82, 25.64], [4.09, 10.28, 25.62], [3.99, 6.1, 27.53], [6.09, 7.43, 27.73], [-2.57, 8.55, 43.51], [-1.77, 6.43, 42.22], [-0.22, 8.04, 40.97], [-2.36, 8.61, 38.29], [-1.59, 6.49, 37.01], [-0.05, 8.09, 35.74], [-2.22, 8.63, 33.06], [-1.42, 6.52, 31.79], [0.15, 8.15, 30.56], [-1.81, 12.28, 43.51], [-1.01, 10.16, 42.22], [0.53, 11.77, 40.97], [-1.61, 12.34, 38.29], [-0.83, 10.22, 37.01], [0.7, 11.82, 35.74], [-1.42, 12.36, 33.07], [-0.69, 10.22, 31.81], [0.81, 11.78, 30.52], [1.96, 13.35, 43.51], [2.75, 11.23, 42.22], [-3.99, 6.97, 40.97], [2.16, 13.41, 38.29], [2.94, 11.28, 37.01], [-3.82, 7.03, 35.74], [2.32, 13.43, 33.05], [3.08, 11.28, 31.81], [-3.66, 7.02, 30.57], [3.46, 3.22, 43.51], [-4.03, 12.82, 42.22], [-2.48, 14.43, 40.97], [3.67, 3.28, 38.29], [-3.85, 12.88, 37.01], [-2.31, 14.49, 35.74], [3.83, 3.31, 33.04], [-3.64, 12.91, 31.79], [-2.11, 14.57, 30.54], [-1.06, 16.01, 43.51], [-0.26, 13.89, 42.22], [1.29, 15.5, 40.97], [-0.86, 16.07, 38.29], [-0.08, 13.95, 37.01], [-6.84, 9.69, 35.74], [-0.69, 16.09, 33.03], [0.1, 13.97, 31.75], [-6.66, 9.77, 30.48], [-5.58, 11.22, 43.51], [-4.78, 9.09, 42.22], [-3.24, 10.7, 40.97], [-5.38, 11.28, 38.29], [-4.6, 9.15, 37.01], [-3.07, 10.76, 35.74], [-5.18, 11.29, 33.07], [-4.46, 9.17, 31.76], [-3.01, 10.79, 30.41], [0.45, 5.89, 43.51], [1.25, 3.76, 42.22], [2.79, 5.38, 40.97], [0.65, 5.95, 38.29], [1.43, 3.82, 37.01], [2.96, 5.43, 35.74], [0.81, 6.0, 33.06], [1.61, 3.91, 31.76], [3.24, 5.5, 30.5], [4.22, 6.95, 43.51], [5.02, 4.83, 42.22], [6.56, 6.44, 40.97], [4.42, 7.01, 38.29], [5.2, 4.89, 37.01], [6.73, 6.5, 35.74], [4.59, 7.1, 33.09], [5.39, 4.95, 31.86], [6.98, 6.53, 30.6], [-0.3, 2.16, 43.51], [-7.8, 11.76, 42.22], [2.04, 1.64, 40.97], [-0.1, 2.22, 38.29], [-7.62, 11.82, 37.01], [2.21, 1.7, 35.74], [0.07, 2.3, 33.06], [-7.4, 11.85, 31.85], [2.42, 1.78, 30.62], [1.2, 9.62, 43.51], [2.0, 7.5, 42.22], [3.55, 9.11, 40.97], [1.4, 9.68, 38.29], [2.18, 7.55, 37.01], [3.71, 9.16, 35.74], [1.55, 9.68, 33.09], [2.37, 7.61, 31.8], [3.92, 9.21, 30.48], [-3.32, 4.82, 43.51], [5.77, 8.56, 42.22], [-0.98, 4.31, 40.97], [-3.12, 4.88, 38.29], [5.95, 8.62, 37.01], [-0.81, 4.36, 35.74], [-2.98, 4.9, 33.04], [6.14, 8.69, 31.75], [-0.57, 4.49, 30.38]], "relaxed_positions_A": [[-4.14, 6.3, 7.54], [-2.06, 7.45, 6.89], [-2.07, 8.83, 8.99], [-4.14, 10.28, 9.16], [-4.14, 5.91, 11.22], [-2.07, 7.37, 11.13], [-2.07, 8.79, 13.23], [-4.15, 10.26, 13.23], [-4.15, 5.86, 15.3], [-2.07, 7.33, 15.3], [-2.07, 8.79, 17.38], [-4.15, 10.26, 17.38], [-4.15, 5.86, 19.45], [-2.07, 7.33, 19.45], [-2.07, 8.79, 21.52], [-4.15, 10.26, 21.52], [-4.14, 5.9, 23.55], [-2.04, 7.33, 23.59], [-1.98, 8.83, 25.65], [-4.08, 10.27, 25.63], [-4.1, 6.26, 27.28], [-2.01, 7.48, 27.75], [-4.14, 12.17, 7.54], [-2.06, 13.31, 6.89], [-2.07, 14.69, 8.99], [4.15, 4.42, 9.16], [-4.14, 11.77, 11.22], [-2.07, 13.23, 11.13], [-2.07, 14.66, 13.23], [4.15, 4.4, 13.23], [-4.15, 11.72, 15.3], [-2.07, 13.19, 15.3], [-2.07, 14.66, 17.38], [4.15, 4.4, 17.38], [-4.15, 11.72, 19.45], [-2.07, 13.19, 19.45], [-2.07, 14.66, 21.52], [4.15, 4.4, 21.52], [-4.15, 11.75, 23.58], [-2.08, 13.2, 23.58], [-2.12, 14.62, 25.69], [4.11, 4.37, 25.68], [-4.04, 11.68, 27.71], [-2.04, 13.24, 27.77], [0.01, 0.44, 7.54], [2.08, 1.59, 6.89], [2.08, 2.96, 8.99], [0.01, 4.42, 9.16], [0.0, 0.05, 11.22], [2.08, 1.51, 11.13], [2.07, 2.93, 13.23], [0.0, 4.4, 13.23], [0.0, 0.0, 15.3], [2.07, 1.47, 15.3], [2.07, 2.93, 17.38], [0.0, 4.4, 17.38], [0.0, 0.0, 19.45], [2.07, 1.47, 19.45], [2.07, 2.93, 21.52], [0.0, 4.4, 21.52], [-0.02, 0.02, 23.56], [2.06, 1.47, 23.59], [2.07, 2.87, 25.72], [-0.01, 4.33, 25.67], [-0.14, 0.28, 27.34], [-6.21, 13.04, 27.71], [0.01, 6.3, 7.54], [2.08, 7.45, 6.89], [2.08, 8.83, 8.99], [0.01, 10.28, 9.16], [0.0, 5.91, 11.22], [2.08, 7.37, 11.13], [2.07, 8.79, 13.23], [0.0, 10.26, 13.23], [0.0, 5.86, 15.3], [2.07, 7.33, 15.3], [2.07, 8.79, 17.38], [0.0, 10.26, 17.38], [0.0, 5.86, 19.45], [2.07, 7.33, 19.45], [2.07, 8.79, 21.52], [0.0, 10.26, 21.52], [0.01, 5.84, 23.61], [2.07, 7.33, 23.59], [2.01, 8.78, 25.68], [0.03, 10.36, 25.67], [-0.07, 5.9, 27.64], [1.93, 7.42, 27.75], [0.01, 12.17, 7.54], [2.08, 13.31, 6.89], [-6.21, 8.83, 8.99], [0.01, 16.14, 9.16], [0.0, 11.77, 11.22], [2.08, 13.23, 11.13], [-6.22, 8.79, 13.23], [0.0, 16.12, 13.23], [0.0, 11.72, 15.3], [2.07, 13.19, 15.3], [-6.22, 8.79, 17.38], [0.0, 16.12, 17.38], [0.0, 11.72, 19.45], [2.07, 13.19, 19.45], [-6.22, 8.79, 21.52], [0.0, 16.12, 21.52], [0.01, 11.77, 23.56], [2.08, 13.22, 23.6], [-6.19, 8.87, 25.65], [-0.04, 16.09, 25.6], [0.14, 12.03, 27.54], [2.18, 13.45, 27.8], [4.15, 6.3, 7.54], [6.23, 7.45, 6.89], [-2.07, 2.96, 8.99], [4.15, 10.28, 9.16], [4.15, 5.91, 11.22], [6.22, 7.37, 11.13], [-2.07, 2.93, 13.23], [4.15, 10.26, 13.23], [4.15, 5.86, 15.3], [6.22, 7.33, 15.3], [-2.07, 2.93, 17.38], [4.15, 10.26, 17.38], [4.15, 5.86, 19.45], [6.22, 7.33, 19.45], [-2.07, 2.93, 21.52], [4.15, 10.26, 21.52], [4.12, 5.84, 23.6], [6.19, 7.32, 23.58], [6.15, 8.82, 25.63], [4.09, 10.28, 25.62], [3.99, 6.08, 27.53], [6.08, 7.44, 27.71], [-2.57, 8.59, 43.51], [-1.77, 6.47, 42.22], [-0.23, 8.08, 40.97], [-2.37, 8.65, 38.29], [-1.59, 6.53, 37.01], [-0.06, 8.13, 35.74], [-2.23, 8.63, 33.07], [-1.41, 6.52, 31.8], [0.15, 8.15, 30.59], [-1.82, 12.32, 43.51], [-1.02, 10.2, 42.22], [0.53, 11.81, 40.97], [-1.62, 12.38, 38.29], [-0.84, 10.26, 37.01], [0.69, 11.86, 35.74], [-1.41, 12.36, 33.11], [-0.68, 10.23, 31.84], [0.81, 11.78, 30.52], [1.95, 13.38, 43.51], [2.75, 11.26, 42.22], [-4.0, 7.01, 40.97], [2.15, 13.44, 38.29], [2.93, 11.32, 37.01], [-3.83, 7.07, 35.74], [2.32, 13.43, 33.08], [3.09, 11.28, 31.82], [-3.67, 7.02, 30.58], [3.46, 3.26, 43.51], [-4.03, 12.86, 42.22], [-2.49, 14.47, 40.97], [3.66, 3.32, 38.29], [-3.85, 12.92, 37.01], [-2.32, 14.53, 35.74], [3.84, 3.32, 33.05], [-3.64, 12.91, 31.81], [-2.11, 14.56, 30.55], [-1.06, 16.05, 43.51], [-0.27, 13.93, 42.22], [1.28, 15.54, 40.97], [-0.86, 16.11, 38.29], [-0.08, 13.99, 37.01], [-6.84, 9.73, 35.74], [-0.67, 16.09, 33.04], [0.1, 13.97, 31.78], [-6.67, 9.76, 30.5], [-5.59, 11.25, 43.51], [-4.79, 9.13, 42.22], [-3.24, 10.74, 40.97], [-5.38, 11.31, 38.29], [-4.61, 9.19, 37.01], [-3.07, 10.8, 35.74], [-5.17, 11.29, 33.1], [-4.47, 9.17, 31.79], [-3.03, 10.79, 30.41], [0.44, 5.92, 43.51], [1.24, 3.8, 42.22], [2.79, 5.41, 40.97], [0.65, 5.98, 38.29], [1.42, 3.86, 37.01], [2.95, 5.47, 35.74], [0.81, 5.99, 33.1], [1.6, 3.91, 31.78], [3.23, 5.47, 30.5], [4.21, 6.99, 43.51], [5.01, 4.87, 42.22], [6.56, 6.48, 40.97], [4.41, 7.05, 38.29], [5.19, 4.93, 37.01], [6.72, 6.53, 35.74], [4.6, 7.09, 33.13], [5.39, 4.95, 31.87], [6.97, 6.51, 30.61], [-0.31, 2.19, 43.51], [-7.8, 11.8, 42.22], [2.03, 1.68, 40.97], [-0.11, 2.25, 38.29], [-7.62, 11.85, 37.01], [2.2, 1.74, 35.74], [0.08, 2.3, 33.07], [-7.4, 11.86, 31.87], [2.42, 1.78, 30.62], [1.2, 9.65, 43.51], [2.0, 7.53, 42.22], [3.54, 9.14, 40.97], [1.4, 9.71, 38.29], [2.18, 7.59, 37.01], [3.71, 9.2, 35.74], [1.56, 9.68, 33.1], [2.38, 7.6, 31.82], [3.92, 9.2, 30.5], [-3.32, 4.86, 43.51], [5.76, 8.6, 42.22], [-0.98, 4.35, 40.97], [-3.12, 4.92, 38.29], [5.94, 8.66, 37.01], [-0.81, 4.4, 35.74], [-2.96, 4.9, 33.04], [6.13, 8.67, 31.77], [-0.58, 4.48, 30.38]], "largest_force_eV_per_A": 0.035}, "run_times": ["structure search with the learned potential PET-MAD and D3 (231 atoms): 223 s on 16 vCPUs (AMD EPYC).", "r²SCAN+rVV10 potentials and edges of a bulk crystal in our DFT code (2 atoms): 13 s on 16 vCPUs (Intel Xeon).", "HSE06 band edges of a bulk crystal in our DFT code (2 atoms): 7 s on 16 vCPUs (Intel Xeon).", "r²SCAN+rVV10 relaxation of a slab in our DFT code, 3 runs (99 to 231 atoms): 113 to 790 s each on 16 vCPUs (AMD EPYC, Intel Xeon).", "r²SCAN+rVV10 single point of a slab in our DFT code (231 atoms): 614 s on 60 vCPUs (Intel Xeon).", "r²SCAN+rVV10 single point of a slab in our DFT code, 2 runs (99 to 132 atoms): 160 to 299 s each on 16 vCPUs (Intel Xeon)."]}